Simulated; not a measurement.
{"formula": "YZrRh2", "space_group": "P4/mmm", "property": "plasma frequency and Fermi velocity", "method": {"name": "r²SCAN", "program": "The DFT code and BoltzTraP2 26.3.1", "known_error": "In our tests on 28 metals, its plasma frequencies missed the measured ones by 13% in the median and were mostly too high, most of all in the magnets Fe and FeSn, at 1.7 and 2.6 times the measured."}, "notes": ["BoltzTraP2 interpolated the bands from 1575 irreducible k-points. The sums over the Fermi surface are at 300 K, without spin–orbit coupling. The plasma frequency is Drude's, unscreened. All electrons are taken to have one mean free path λ, which isn't calculated. Correlations that make electrons heavier are left out."], "values": {"plasma_frequency_eV": 5.11, "rms_fermi_velocity_1e5_m_per_s": 5.18, "resistivity_times_mean_free_path_1e-16_ohm_m2": 10.4, "lowest_plasma_frequency_eV": 4.87, "highest_plasma_frequency_eV": 5.54, "resistivity_times_mean_free_path_along_best_axis_1e-16_ohm_m2": 9.55, "resistivity_times_mean_free_path_along_worst_axis_1e-16_ohm_m2": 10.9}, "structure": {"cell": {"a": 3.298, "c": 6.954}, "sites": [["Y", "1a", 0, 0, 0], ["Zr", "1b", 0, 0, 0.5], ["Rh", "2h", 0.5, 0.5, 0.2772]], "relaxed_in": "r²SCAN", "starting_structure": "a guess, made by putting other elements into a known structure and scaling its cell"}, "ground_state": {"method": "r²SCAN", "program": "dft", "energy_above_hull_meV_per_atom": 16, "magnetic_order": "none"}, "notes_on_the_results": {"notes": ["The plasma frequency is 4.87 eV in the ab plane and 5.54 along c, with a root mean square of 5.11. On their own k-mesh, these sums have 0.70 states per eV and atom at the Fermi level.", "The resistivity times λ is 10.9 × 10⁻¹⁶ Ω m² in the ab plane and 9.55 along c, with a harmonic mean of 10.4."]}, "run_times": {"this_property": ["r²SCAN single point with band energies, 6 runs (4 atoms, 576 k-points): from 10 s (bands at 105 k-points) to 15 s (bands at 320 k-points) on 4 vCPUs (AMD EPYC), summing to 78 s.", "r²SCAN single point with band energies (4 atoms, 576 k-points, bands at 1,575 k-points): 9 s on 16 vCPUs (AMD EPYC).", "BoltzTraP2, band interpolation and Boltzmann transport, 4 runs (4 atoms, 5 bands): from 10 s (105 irreducible k-points) to 27 s (1,575 irreducible k-points) on 4 vCPUs (AMD EPYC), summing to 62 s.", "Together these used 12 vCPU-minutes."]}}